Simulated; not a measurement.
{"series": "Wet etching by HO₂⁻, keeping its O–O bond, with 3 further water molecules: Ti(OH)₂–NHTi(OH)₃, with OH or OOH on the centre", "what_changes": "the number of OOH groups on the centre", "about": "These values are gathered from the members' own records, and the series may have further members that aren't given here. A pair of members is compared in the methods that have both. The methods disagree on it if two put it in opposite orders, each by more than any stated margin, and it's otherwise too close to tell if one is within that margin. Signs are counted likewise. A percentage is null where the mean size is within the margin. Agreement between methods doesn't show that they're right.", "quantities": [{"quantity": "the free-energy barrier at 25 °C, in kJ/mol, as the largest rise from the separate reactants, their complex or an intermediate", "methods_and_checks": ["Each cluster is a free molecule, whose name gives the bond that breaks after a dash, or as atoms 1 and 2 of its SMILES, and one step's rate isn't a film's etch rate. The functionals' values are def2-TZVPD single points by PySCF 2.15.1, in SMD water unless another continuum is named, on B3LYP-D4's structures, which a learned potential proposed, and with B3LYP-D4's vibrations. Any CCSD(T) is Psi4 1.11's DLPNO, with MP2's correction to the basis limit and ωB97M-V's solvation. The separate reactants are the cluster alone, and the etchant with its waters, each at 1 mol/L but for water, which is pure. Every method's barrier is along the path whose top is the lowest found by ωB97M-V, though it may start from a minimum beside that path, and every method's highest free energy is on that same path, which needn't be the lowest by the other methods. These calculations missed their check against measurements. ωB97M-V's barriers are 13 kJ/mol (17%) off on average for molecules in water, and order 49 of 53 clearly different pairs rightly, but its differences are about as far off as the measured ones are large. Against films' etch rates it's 27 kJ/mol (30%) off for Si, Ge and their compounds, and 44 (54%) too low for metals' oxides. It orders only 24 of 35 clear pairs of films rightly, and wrongly makes nitride faster than silica in dilute HF, and Ge slower than Si in H₂O₂.", "A metal starts with at most four neighbours here, fewer than it has in many solids, and so may react far more easily than its film. Its levels include its uptake of water, which is taken to be fast, so they aren't like for like with a nonmetal's. It can take up only the case's own few waters, which it shares with any second metal, so it may still have too few."], "members": [{"member": "Ti(OH)₃–NHTi(OH)₃", "note": "Binding first. The cluster's form has NH₂(Ti)(Ti) and O(Ti) in place of the named form's NH(Ti)(Ti) and OH(Ti), since none was found that is clearly lower by ωB97M-V.", "ωB97M-V": 24.7, "PBE0-D3(BJ)": 23.6, "r²SCAN-D4": 20.4, "LC-ωPBE-D3(BJ)": 32.3, "ωB97M-V in C-PCM": 15.5}, {"member": "Ti(OOH)(OH)₂–NHTi(OH)₃", "note": "Binding first. The cluster's form has NH₂(Ti)(Ti) and O(Ti) in place of the named form's NH(Ti)(Ti) and OH(Ti), since none was found that is clearly lower by ωB97M-V.", "ωB97M-V": 35.7, "PBE0-D3(BJ)": 44.9, "r²SCAN-D4": 37.7, "LC-ωPBE-D3(BJ)": 47.3, "ωB97M-V in C-PCM": 33.4}], "agreement": {"margin": 4.0, "all methods": {"on_each_member's_sign": {"agree": 2, "disagree": 0}, "on_each_pair's_order": {"agree": 1, "disagree": 0}}, "PBE0-D3(BJ) against ωB97M-V": {"on_each_member's_sign": {"agree": 2, "disagree": 0}, "on_each_pair's_order": {"agree": 1, "disagree": 0}, "mean_difference": 4.05, "mean_absolute_difference_as_percent_of_the_mean_size": 17.1, "mean_absolute_difference_in_changes_between_members_as_percent_of_their_mean_size": 93.6}, "r²SCAN-D4 against ωB97M-V": {"on_each_member's_sign": {"agree": 2, "disagree": 0}, "on_each_pair's_order": {"agree": 1, "disagree": 0}, "mean_difference": -1.15, "mean_absolute_difference_as_percent_of_the_mean_size": 10.4, "mean_absolute_difference_in_changes_between_members_as_percent_of_their_mean_size": 57.3}, "LC-ωPBE-D3(BJ) against ωB97M-V": {"on_each_member's_sign": {"agree": 2, "disagree": 0}, "on_each_pair's_order": {"agree": 1, "disagree": 0}, "mean_difference": 9.6, "mean_absolute_difference_as_percent_of_the_mean_size": 31.8, "mean_absolute_difference_in_changes_between_members_as_percent_of_their_mean_size": 36.4}, "ωB97M-V in C-PCM against ωB97M-V": {"on_each_member's_sign": {"agree": 2, "disagree": 0}, "on_each_pair's_order": {"agree": 1, "disagree": 0}, "mean_difference": -5.75, "mean_absolute_difference_as_percent_of_the_mean_size": 19.0, "mean_absolute_difference_in_changes_between_members_as_percent_of_their_mean_size": 62.7}}}, {"quantity": "the path's highest free energy above the separate reactants at 25 °C, in kJ/mol", "methods_and_checks": ["Each cluster is a free molecule, whose name gives the bond that breaks after a dash, or as atoms 1 and 2 of its SMILES, and one step's rate isn't a film's etch rate. The functionals' values are def2-TZVPD single points by PySCF 2.15.1, in SMD water unless another continuum is named, on B3LYP-D4's structures, which a learned potential proposed, and with B3LYP-D4's vibrations. Any CCSD(T) is Psi4 1.11's DLPNO, with MP2's correction to the basis limit and ωB97M-V's solvation. The separate reactants are the cluster alone, and the etchant with its waters, each at 1 mol/L but for water, which is pure. Every method's barrier is along the path whose top is the lowest found by ωB97M-V, though it may start from a minimum beside that path, and every method's highest free energy is on that same path, which needn't be the lowest by the other methods. These calculations missed their check against measurements. ωB97M-V's barriers are 13 kJ/mol (17%) off on average for molecules in water, and order 49 of 53 clearly different pairs rightly, but its differences are about as far off as the measured ones are large. Against films' etch rates it's 27 kJ/mol (30%) off for Si, Ge and their compounds, and 44 (54%) too low for metals' oxides. It orders only 24 of 35 clear pairs of films rightly, and wrongly makes nitride faster than silica in dilute HF, and Ge slower than Si in H₂O₂.", "A metal starts with at most four neighbours here, fewer than it has in many solids, and so may react far more easily than its film. Its levels include its uptake of water, which is taken to be fast, so they aren't like for like with a nonmetal's. It can take up only the case's own few waters, which it shares with any second metal, so it may still have too few."], "members": [{"member": "Ti(OH)₃–NHTi(OH)₃", "ωB97M-V": -46.5, "PBE0-D3(BJ)": -34.9, "LC-ωPBE-D3(BJ)": -35.5, "ωB97M-V in C-PCM": -66.1}, {"member": "Ti(OOH)(OH)₂–NHTi(OH)₃", "ωB97M-V": -20.2, "PBE0-D3(BJ)": -9.7, "r²SCAN-D4": -16.3, "LC-ωPBE-D3(BJ)": -16.6, "ωB97M-V in C-PCM": -24.7}]}]}